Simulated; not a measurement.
{"formula": "RbMgAsS3", "space_group": "P2_1/m", "property": "orbital make-up of the electronic states", "method": {"name": "r²SCAN+rVV10, with Löwdin's projections of the states", "program": "our DFT code", "known_error": "In our tests on 61 crystals, our DFT code and VASP agreed within 0.05 eV on a centre and 1 point on a share nine times in ten, but another choice of orbitals often changes a share by 10 to 60% of itself, and typically moves a centre by 0.1 eV, or by 0.3 for an early metal's d and 0.7 for a metal's p."}, "notes": ["Our DFT code projects the states on free atoms' orbitals, made orthogonal by Löwdin's method, and our own script averages over energy, so counts and shares are approximate.", "A shell's centre is the mean energy of the middle 80% of its filled states, over all its element's atoms, and its marks are the means around their 10% and 90% points. Its count includes its share of the bonds, so a formally empty shell has one too.", "Energies are from the valence-band top, and states are counted down to −17 eV. A shell may have gaps between its marks, so its centre is a mean and needn't be a level. Weight in a distant band can pull a mark far out, and the centre too.", "The shares of the highest filled and the lowest empty state are means over any states that are degenerate with them. Those within 0.3 eV can differ, since a flatter band nearby can outweigh that state.", "The rest of the states lies in shells that aren't named, such as most elements' outer s, or in no orbital, as between the atoms. Most metals' empty p shells aren't projected on, so their neighbours' counts and shares take in part of that weight.", "These states are calculated without spin–orbit coupling, which would split Rb 4p.", "The remaining notes are on the crystal's structure and ground state.", "The gap in r²SCAN+rVV10 is typically 20 to 30% too narrow, by our tests."], "structure": {"cell": {"a": 8.766, "b": 3.918, "c": 9.73, "beta": 109.34}, "sites": [["Rb", "2e", 0.2128, 0.25, 0.2436], ["As", "2e", 0.6639, 0.25, 0.1086], ["Mg", "2e", 0.1041, 0.25, 0.6151], ["S", "2e", 0.1419, 0.25, 0.8784], ["S", "2e", 0.5453, 0.25, 0.867], ["S", "2e", 0.807, 0.25, 0.4809]], "relaxed_in": "r²SCAN+rVV10", "starting_structure": "a guess, made by putting other elements into a known structure and scaling its cell"}, "values": {"filled_shells": {"Rb 4p": {"electrons_per_atom": 6.0, "centre_eV": -10.3, "lower_mark_eV": -10.6, "upper_mark_eV": -10.1}, "As 4s": {"electrons_per_atom": 1.9, "centre_eV": -9.59, "lower_mark_eV": -14.3, "upper_mark_eV": -0.9}, "As 4p": {"electrons_per_atom": 2.6, "centre_eV": null, "lower_mark_eV": null, "upper_mark_eV": -2.0}, "S 3p": {"electrons_per_atom": 4.9, "centre_eV": -1.85, "lower_mark_eV": -4.5, "upper_mark_eV": -0.5}}, "shares_within_0.3_eV_of_the_valence_band_top_percent": {"S 3p": 79, "As 4s": 13, "As 4p": 5, "the rest": 3}, "shares_within_0.3_eV_of_the_conduction_band_bottom_percent": {"As 4p": 63, "S 3p": 21, "the rest": 16}, "shares_of_the_highest_filled_state_percent": {"S 3p": 80, "As 4s": 14, "As 4p": 3, "the rest": 2}, "shares_of_the_lowest_empty_state_percent": {"As 4p": 65, "S 3p": 15, "the rest": 20}}, "ground_state": {"method": "r²SCAN+rVV10", "program": "our DFT code", "energy_above_hull_meV_per_atom": 114, "magnetic_order": "none"}, "notes_on_the_results": {"notes": ["Part of As 4p lies far down, among the s bands, which pull its lower mark down to −11.7 eV, and can pull its centre too, which comes out at −4.41 eV, so neither is given as a value.", "The highest energy at which Rb 4p holds most of the states is −10.10 eV, and the next band begins 0.25 eV above that."]}, "run_times": {"this_property": ["Our DFT code, r²SCAN+rVV10 single point with density of states (12 atoms, 63 k-points, 588-point k-mesh for the density of states): 30 s on 16 vCPUs (Intel Xeon)."]}}